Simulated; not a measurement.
{"reaction": "Ru(cod)(CO)2 + SiH2Cl2 → Ru(SiH2Cl)(cod)Cl(CO)2", "what": "Oxidative addition in the gas: the metal inserts into the Si–Cl bond of SiH2Cl2.", "abbreviations": {"cod": "1,5-cyclooctadiene, C8H12"}, "about": "One reaction of two uncharged molecules in the gas. The first is a precursor for atomic layer or chemical vapour deposition, a fragment of one or the product of its earlier exchanges, and the other a co-reactant, etchant, by-product or radical that it may meet. Such reactions run where doses overlap, and are only analogues of those on a surface. The reaction was listed by rule, so the same pair may react faster in another way, and its molecules may never have been made. Each is taken as a monomer, though some, such as BH3 and many of Al's, dimerise. Formulas show which atoms are joined, and no multiple bonds.", "method": {"program": "PySCF 2.15.1, in Gaussian basis sets with density fitting. Elements beyond Kr have scalar-relativistic core potentials, and lighter ones no relativity.", "search": "The learned potential OrbMol-v2 searched each molecule's shapes, conformers and spins. It sought the path from random guesses with the bonds half made, and by drawing the free molecules together, and followed each saddle down on both sides. Isomers of one complex are taken to interconvert freely.", "structures": "The lowest few forms of each molecule and the lowest path's saddles were relaxed in ωB97X-D3(BJ), in def2-TZVP with def2-SVP on C and H. So were that path's intermediates, and the reactants' complex and the deepest one where the potential binds them by over 34 kJ/mol, in one whole spin. That functional also gave the harmonic vibrations (by finite differences), the dipoles, the Mayer bond orders and the Hirshfeld charges, whose free atoms are spherical, spin-restricted Hartree–Fock ones.", "energies": "Single points on those structures in def2-TZVPD, with no counterpoise correction. ωB97M-V is the main method, and each molecule has the spin that is lowest in it. Open shells are unrestricted, and so is a singlet saddle, pair's complex or molecule with a partly filled d shell, where ωB97X-D3(BJ) finds that lower. Those states were tested for stability only in that functional, from which the others start. The d⁰ molecules of Cr, Ru and Os were tested too, unless a doubt says otherwise, but are taken as open shells only where all four functionals prefer that by 8 kJ/mol or more, since exact exchange favours it. Other singlet molecules are restricted and untested. r²SCAN has no exact exchange, and usually puts barriers too low. Spin–orbit coupling is left out, but for the levels of free O, OH and halogen atoms, which are from separate first-order PBE0 runs in our DFT code.", "thermal_terms": "Ideal gases at 1 bar, of rigid rotors with unscaled harmonic vibrations, each in one conformer. The entropy of modes under about 100 cm⁻¹ is damped by Grimme's formula. All the methods share these terms.", "rates": "Transition-state theory from the free reactants over each saddle, with Eckart's tunnelling. That is in series with their meeting, as hard spheres 5 Å across, and with the products' parting, by detailed balance with such a meeting (or for a single product, with its falling apart at kT/h). They're forward rates, in the limit of high pressure, with any complex in a steady state. An error of 10 kJ/mol changes one eightfold at 300 °C. The shared entropies' error can be tenfold too, and isn't in the spread."}, "known_errors": ["Against measurements on small molecules, ωB97M-V missed three of our five marks. Its reaction enthalpies are off by 7 kJ/mol on average (8%) in 27 cases with no transition metal, which passed, and by 20 (24%) in 14 with one, which missed. Its 16 rates of abstraction are off threefold on average, which passed. Its 12 other rates are off twentyfold, and their changes between like cases by 106%, which missed. The worst are its only two of transition metals: Ti(NMe2)4 with NH3 is ten million times too slow, for no known reason, and Fe(CO)4 with H2, which changes spin, 20,000 times too fast. Its 20 activation energies are off by 7 kJ/mol (42%), which missed. In that order CCSD(T), which lacks that Ti case, is off by 6%, 16%, elevenfold, eightfold and 21%. Four more cases have no calculated rate. Nearly all the rates are of silanes and germanes, and none is of Mo, W, Ru, Rh or Ir, nor of an exchange between centres, a silylation, an addition to an oxo or a transfer of O.", "In 47 random cases with a rate, most of them small, a separate search from other random starts gave one over ten times higher in 1 (2%), by 300,000 times, and over ten times lower in 2.", "DFT refines only the potential's lowest saddle for a stage, unless that fails. "], "molecules": {"Ru(cod)(CO)2": {"spin": "singlet", "charges_e": ["Ru +0.24"], "dipole_D": 3.51, "symmetry_number": 1}, "SiH2Cl2": {"spin": "singlet", "reacting_bonds": ["Si–Cl 2.04 Å, order 1.18"], "charges_e": ["Si +0.35"], "dipole_D": 1.23, "symmetry_number": 2}, "Ru(SiH2Cl)(cod)Cl(CO)2": {"spin": "singlet", "reacting_bonds": ["Ru–Si 2.35 Å, order 0.84", "Ru–Cl 2.44 Å, order 0.83"], "charges_e": ["Ru +0.26"], "dipole_D": 7.53, "symmetry_number": 1}}, "the_parted_bond_in_the_product": "Si–Cl 2.84 Å, order 0.11", "reaction_enthalpy_at_298_K_kJ_mol": {"ωB97M-V": -118.3, "PW6B95-D3(BJ)": -102.6, "PBE0-D3(BJ)": -99.5, "r²SCAN-D4": -88.8, "range": "29.5 kJ/mol, 29% of their mean size", "signs": "agree"}, "of_which_zero_point_kJ_mol": 7.9, "reaction_entropy_at_298_K_J_mol_K": -185.6, "ωB97M-V_reaction_free_energy_at_1_bar_kJ_mol": {"100 °C": -48.6, "200 °C": -29.8, "300 °C": -11.1, "400 °C": 7.5}, "paths": [{"whole_spin": "singlet", "tries": 176, "path": "The lowest found. A lower one may exist.", "stages": [{"saddle_between": "the reactants' complex and the product, by descents on the potential, whose saddle is like this one", "imaginary_mode_cm-1": "112i", "enthalpy_over_the_free_reactants_at_298_K_kJ_mol": {"ωB97M-V": -21.9, "PW6B95-D3(BJ)": -14.0, "PBE0-D3(BJ)": -12.2, "r²SCAN-D4": 1.4, "range": "23.3 kJ/mol, 188% of their mean size", "signs": "too near zero to tell"}, "of_which_zero_point_kJ_mol": 7.0, "entropy_at_298_K_J_mol_K": -204.6, "parting": ["Si–Cl 2.18 Å, order 0.81"], "forming": ["Ru–Si 2.66 Å, order 0.43", "Ru–Cl 2.47 Å, order 0.50"], "charge_on_the_first_reactants_atoms_e": 0.21, "structure_Å": "Ru 0.00 0.00 0.00; C 1.17 1.04 1.50; H 2.24 0.89 1.36; C 0.45 -0.06 2.08; H 1.05 -0.94 2.32; C -0.76 0.13 3.00; H -0.61 1.05 3.59; H -0.77 -0.68 3.74; C -2.11 0.16 2.27; H -2.85 0.77 2.84; H -2.53 -0.86 2.23; C -2.03 0.69 0.85; H -2.79 0.33 0.15; C -1.32 1.82 0.49; H -1.55 2.24 -0.50; C -0.68 2.77 1.49; H -1.25 2.73 2.43; H -0.81 3.80 1.11; C 0.81 2.49 1.74; H 1.42 3.11 1.07; H 1.10 2.78 2.76; C 1.61 -0.87 -0.43; O 2.61 -1.39 -0.65; C -0.98 -1.71 0.06; O -1.46 -2.73 0.20; Cl -0.41 0.58 -2.36; Si 1.15 1.85 -1.53; H 2.51 1.58 -1.01; H 0.51 3.06 -1.02; Cl 1.81 2.48 -3.44"}], "lowest_complexes_found": [{"what": "the reactants' complex", "enthalpy_over_the_free_reactants_at_298_K_kJ_mol": {"ωB97M-V": -40.6, "PW6B95-D3(BJ)": -31.8, "PBE0-D3(BJ)": -31.4, "r²SCAN-D4": -21.5, "range": "19.1 kJ/mol, 61% of their mean size", "signs": "agree"}, "entropy_at_298_K_J_mol_K": -182.6, "parting": ["Si–Cl 2.06 Å, order 1.02"], "forming": ["Ru–Si 3.19 Å, order 0.11", "Ru–Cl 2.60 Å, order 0.33"], "charge_on_the_first_reactants_atoms_e": -0.04}]}], "rates": {"°C": [100, 200, 300, 400], "log10_rate_constant_cm3_per_molecule_and_s": {"ωB97M-V": [-14.1, -14.6, -14.9, -15.0], "PW6B95-D3(BJ)": [-15.2, -15.4, -15.6, -15.6], "PBE0-D3(BJ)": [-15.4, -15.6, -15.7, -15.8], "r²SCAN-D4": [-17.3, -17.1, -17.0, -16.8], "range": [3.2, 2.5, 2.1, 1.8]}, "ωB97M-V_log10_chance_per_collision": [-4.5, -5.0, -5.4, -5.6], "ωB97M-V_limited_at_300_°C_by": "a saddle", "ωB97M-V_tunnelling_factor_at_the_highest_saddle": [1.0, 1.0, 1.0, 1.0]}, "doubts": ["A single product has to lose its energy in collisions, so at a reactor's low pressure the rate can be far lower, or the product may fall apart in another way.", "Some of these results are doubtful; see the notes after them."], "notes_on_the_results": {"doubts": ["Its highest saddle lies below the free reactants in electronic energy, where transition-state theory overstates the rate. No barrier was sought on the way into the complex before it."]}, "run_times": ["search over shapes, conformers and spins, with the learned potential OrbMol-v2, 2 runs (25 to 30 atoms): 94 to 166 s each on 16 vCPUs (Intel Xeon).", "ωB97X-D3(BJ) relaxations and vibrations, and single points in four functionals, in PySCF (25 atoms): 3,634 s on 16 vCPUs (AMD EPYC).", "search over shapes, conformers and spins, with the learned potential OrbMol-v2 (5 atoms): 13 s on 4 vCPUs (Intel Xeon).", "ωB97X-D3(BJ) relaxations and vibrations, and single points in four functionals, in PySCF (5 atoms): 66 s on 4 vCPUs (AMD EPYC).", "ωB97X-D3(BJ) relaxations and vibrations, and single points in four functionals, in PySCF, 2 runs (30 atoms): 5,668 to 6,645 s each on 32 vCPUs (AMD EPYC).", "search for a reaction's path, with the learned potential OrbMol-v2, 2 runs (30 atoms): 1,519 to 1,607 s each on 16 vCPUs (AMD EPYC).", "ωB97X-D3(BJ) saddle search and vibrations, and single points in four functionals, in PySCF (30 atoms): 3,240 s on 32 vCPUs (AMD EPYC).", "ωB97X-D3(BJ) relaxation of a complex, its vibrations, and single points in four functionals, in PySCF (30 atoms): 5,693 s on 32 vCPUs (AMD EPYC)."]}